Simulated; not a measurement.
{"property": "how strain changes a point defect's energies", "host": "anatase TiO2", "formula": "TiO2", "defect": "Ni on a site of Ti", "symbol": "Ni_Ti", "method": "Plane-wave PAW DFT, in a supercell of 162 sites with one k-point away from Γ, Gaussian smearing of 0.01 eV and no symmetry, at 0 K and without vibrations, dispersion or spin–orbit coupling. Each charge starts from its own lowest site, structure and spin, which a search of many sites, rebonded shapes and random moves had found in r²SCAN and HSE06, without strain. HSE06 relaxed the atoms to 0.005 eV/Å without strain, and to 0.01 at each strain of the series. DD-r²SCAN and r²SCAN each moved the atoms again, without strain. Each method has its own lattice and elastic constants, and its cutoff's middle is 510 eV in HSE06, 570 eV in DD-r²SCAN and 570 eV in r²SCAN. DD-r²SCAN is a dielectric-dependent global hybrid on r²SCAN, whose 16.6% of exact exchange is the inverse of r²SCAN's optical permittivity. Each relaxed cell was searched for lower electronic states, with an open shell's net spin held. A strained one starts from the unstrained structure and magnetic order, so another form may come lower under strain. Dipoles come from the stress less the perfect supercell's, averaged over the defect's own symmetry. Charged formation energies have Kumagai and Oba's correction, with r²SCAN's static permittivity and its slope in the strain. Their dipoles take the band edge's own slope, in place of the program's estimated offset.", "known_error": "Against measurements, and as a share of their mean size, HSE06 missed the volumes of 12 dopants in Si, Ge, GaAs and diamond by 20% on average, the pressure shifts of 16 levels in Si, Ge, GaAs and InP by 19%, and the traceless dipoles of 6 defects in Si and diamond by 26%, with every clear sign right. Most of those levels' shifts are largely the band's own. No other host was checked, and so no oxide or nitride.", "definitions": "Strain and stress are positive in tension. The conventional cell's a lies along x and its b in the plane of x and y, and tensors are listed as xx, yy, zz, yz, xz and xy. The elastic dipole is minus the formation energy's slope in the strain, with the atoms' chemical potentials fixed. The relaxation volume is that energy's slope in the pressure, where 1 Å³ is 6.24 meV/GPa. It's the crystal's change of volume at a fixed number of sites. An atom's listed neighbours are only its nearest, and may leave out bonds that are over about a tenth longer. A charged defect's values depend on where its electrons go, and have the Fermi level tied to the valence band's top unless they name the conduction band. Where a strain splits either edge, dipoles and slopes take its mean, while the series takes the highest valence state and the lowest conduction one. Under biaxial strain the crystal is a film on the named plane with a free face, and under uniaxial stress a bar along the named direction with free sides, both by linear elasticity. The values hold only for the printed form and its copies under the host's symmetry. Any form on an unlike site or along an unlike bond wasn't strained, though it can lie close in energy and have slopes of the other sign.", "notes": ["This host's static permittivity grows quickly under tension, and its inverse is extrapolated linearly, so charged states' values there are less sure.", "By the search it can also take the charge 0, +1 and +2, at which it wasn't strained.", "All the methods share a supercell and k-point that needn't have the host's symmetry. Where an unpaired electron has nearly equal orbitals to choose from, that can pick one or turn the dipole."], "host_crystal": {"space_group": "I4_1/amd", "a_b_c_Å": {"HSE06": [3.759, 3.759, 9.586], "DD-r²SCAN": [3.758, 3.758, 9.541], "r²SCAN": [3.777, 3.777, 9.581]}, "volume_per_atom_Å3": {"HSE06": 11.29, "DD-r²SCAN": 11.23, "r²SCAN": 11.39}, "bulk_modulus_GPa": {"HSE06": 201, "DD-r²SCAN": 204, "r²SCAN": 189}, "elastic_constants_in_HSE06_GPa": {"C11": 371, "C12": 164, "C13": 159, "C33": 227, "C44": 53, "C66": 67}, "band_gap_eV": {"HSE06": 3.71, "DD-r²SCAN": 4.0, "r²SCAN": 2.52}, "gap_under_pressure_meV_per_GPa": {"HSE06": -1.3, "DD-r²SCAN": -1.5, "r²SCAN": -3.4}, "dipole_to_add_per_unit_charge_for_the_conduction_band_in_HSE06_eV": [3.4, 3.4, -2.6, 0.0, 0.0, 0.0]}, "states": [{"charge": -1, "net_spin_μB": 1, "structure_in_HSE06": {"point_group_within_0.04_Å": "-42m", "in_words": "One Ni has 6 O at 1.85 to 1.98 Å, and lies on a site of Ti, which in the perfect crystal has 6 neighbours at a mean 1.94 Å. The largest moments, in μB, are 0.90 on Ni.", "nearest_atoms_Å": ["Ni 0.00 0.00 0.00", "O 0.00 0.00 -1.85", "O 0.00 0.00 1.85", "O 1.94 0.00 0.39", "O 0.00 -1.94 -0.39", "O -1.94 0.00 0.39", "O 0.00 1.94 -0.39"]}, "Bader_charges_and_volumes_in_HSE06": "Ni +1.59 e and 7.4 Å³; the perfect host's O -1.23 e and 13.6 Å³; the perfect host's Ti +2.45 e and 6.8 Å³", "elastic_dipole_eV": {"HSE06": [2.0, 2.0, -5.0, 0.0, 0.0, 0.0], "DD-r²SCAN": [1.7, 1.7, -5.4, 0.0, 0.0, 0.0], "r²SCAN": [1.2, 1.2, -5.2, 0.0, 0.0, 0.0]}, "relaxation_volume_Å3": {"HSE06": -1.8, "DD-r²SCAN": -2.2, "r²SCAN": -2.6}, "relaxation_volume_with_the_Fermi_level_at_the_conduction_band_Å3": {"HSE06": -1.6, "DD-r²SCAN": -1.9, "r²SCAN": -2.0}, "slopes_of_the_formation_energy": {"meV_per_%_of_biaxial_strain": {"(0 0 1)": {"HSE06": -111, "DD-r²SCAN": -109, "r²SCAN": -101}}, "meV_per_%_of_strain_under_uniaxial_stress": {"[1 0 0]": {"HSE06": -44, "DD-r²SCAN": -44, "r²SCAN": -41}}}}, {"charge": -2, "net_spin_μB": 2, "structure_in_HSE06": {"point_group_within_0.04_Å": "-42m", "in_words": "One Ni has 6 O at 2.00 to 2.09 Å, and lies on a site of Ti, which in the perfect crystal has 6 neighbours at a mean 1.94 Å. The largest moments, in μB, are 1.71 on Ni.", "nearest_atoms_Å": ["Ni 0.00 0.00 0.00", "O 1.95 0.00 0.45", "O 0.00 -1.95 -0.45", "O -1.95 0.00 0.45", "O 0.00 1.95 -0.45", "O 0.00 0.00 -2.09", "O 0.00 0.00 2.09"]}, "Bader_charges_and_volumes_in_HSE06": "Ni +1.40 e and 8.6 Å³", "elastic_dipole_eV": {"HSE06": [9.0, 9.0, 0.4, 0.0, 0.0, 0.0], "DD-r²SCAN": [8.4, 8.4, -0.3, 0.0, 0.0, 0.0], "r²SCAN": [7.1, 7.1, -1.4, 0.0, 0.0, 0.0]}, "relaxation_volume_Å3": {"HSE06": 2.9, "DD-r²SCAN": 2.3, "r²SCAN": 1.3}, "relaxation_volume_with_the_Fermi_level_at_the_conduction_band_Å3": {"HSE06": 3.4, "DD-r²SCAN": 2.8, "r²SCAN": 2.4}, "slopes_of_the_formation_energy": {"meV_per_%_of_biaxial_strain": {"(0 0 1)": {"HSE06": -175, "DD-r²SCAN": -172, "r²SCAN": -162}}, "meV_per_%_of_strain_under_uniaxial_stress": {"[1 0 0]": {"HSE06": -70, "DD-r²SCAN": -69, "r²SCAN": -65}}}}], "levels": [{"transition": "(-1/-2)", "above_the_valence_band_eV": {"HSE06": 1.6, "DD-r²SCAN": 1.7, "r²SCAN": 1.28}, "growth_of_its_distance_from_the_valence_band_meV_per_GPa": {"HSE06": 30, "DD-r²SCAN": 28, "r²SCAN": 24}, "growth_of_its_distance_from_the_conduction_band_meV_per_GPa": {"HSE06": -31, "DD-r²SCAN": -30, "r²SCAN": -27}}], "agreement_of_the_methods": "Each of the defect's volumes and slopes has 3 methods. Of the 10 that aren't close to zero, they agree on every sign, and their range is a median 16% of the largest size. They agree on the order of the charges' volumes.", "series_in_HSE06": {"hydrostatic_pressure": {"volume_change_%": [-1.5, 0.0, 1.5], "pressure_GPa": [3.09, 0.0, -2.93], "band_gap_eV": [3.703, 3.708, 3.711], "charge_-1": {"change_in_formation_energy_meV": [-38, 0, 30], "mean_distance_from_Ni_to_its_6_nearest_O_Å": [1.922, 1.933, 1.945]}, "charge_-2": {"change_in_formation_energy_meV": [52, 0, -63], "mean_distance_from_Ni_to_its_6_nearest_O_Å": [2.02, 2.033, 2.046]}, "(-1/-2)_above_the_valence_band_eV": [1.694, 1.604, 1.511]}, "biaxial_strain_on_(0 0 1)": {"strain_%": [-2.0, -1.0, 0.0, 1.0, 2.0], "stress_GPa": [-6.25, -3.12, 0.0, 3.17, 6.36], "volume_change_per_unit_strain": 0.6, "band_gap_eV": [3.934, 3.819, 3.708, 3.61, 3.522], "rise_of_the_valence_top_beyond_its_mean_slope_meV": [-16, -7, 0, -5, -17], "charge_-1": {"change_in_formation_energy_meV": [228, 115, 0, -109, -217], "mean_distance_from_Ni_to_its_6_nearest_O_Å": [1.915, 1.924, 1.933, 1.942, 1.952]}, "charge_-2": {"change_in_formation_energy_meV": [354, 181, 0, -174, -357], "mean_distance_from_Ni_to_its_6_nearest_O_Å": [2.02, 2.026, 2.033, 2.04, 2.047]}, "(-1/-2)_above_the_valence_band_eV": [1.73, 1.67, 1.604, 1.538, 1.464]}, "uniaxial_stress_along_[1 0 0]": {"strain_%": [-1.0, 0.0, 1.0], "stress_GPa": [-2.52, 0.0, 2.47], "volume_change_per_unit_strain": 0.24, "band_gap_eV": [3.755, 3.708, 3.671], "rise_of_the_valence_top_beyond_its_mean_slope_meV": [-5, 0, -3], "charge_-1": {"change_in_formation_energy_meV": [34, 0, -53], "mean_distance_from_Ni_to_its_6_nearest_O_Å": [1.931, 1.933, 1.938]}, "charge_-2": {"change_in_formation_energy_meV": [77, 0, -66], "mean_distance_from_Ni_to_its_6_nearest_O_Å": [2.03, 2.033, 2.035]}, "(-1/-2)_above_the_valence_band_eV": [1.646, 1.604, 1.591]}}, "run_times": ["HSE06 relaxation and search for lower states of the perfect supercell, in the DFT code (162 atoms): 39 s on one H200.", "HSE06 relaxation and search for lower states, in the DFT code, 2 runs (162 atoms): 38 to 51 s each on one H100.", "HSE06 relaxations and searches for lower states under strain of the perfect supercell, in the DFT code, 3 runs (162 atoms): 61 to 113 s each on one H200.", "HSE06 relaxations and searches for lower states under strain, in the DFT code, 2 runs (162 atoms): 239 to 245 s each on one H100.", "DD-r²SCAN relaxation and search for lower states of the perfect supercell, in the DFT code (162 atoms): 51 s on one H200.", "DD-r²SCAN relaxation and search for lower states, in the DFT code, 2 runs (162 atoms): 49 to 62 s each on one H100.", "r²SCAN relaxation and search for lower states of the perfect supercell, in the DFT code (162 atoms): 199 s on 8 vCPUs (AMD EPYC).", "r²SCAN relaxation and search for lower states, in the DFT code, 2 runs (162 atoms): 347 to 1,781 s each on 8 vCPUs (AMD EPYC, Intel Xeon)."]}